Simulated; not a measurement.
{"formula": "YVN2", "space_group": "P6_3/mmc", "property": "effective masses", "method": {"name": "r²SCAN without spin–orbit coupling or phonons, as the bare bands' conductivity masses, averaged over each edge's carriers at 300 K", "program": "The DFT code and BoltzTraP2 26.3.1", "known_error": "We have no test on magnets, whose masses depend strongly on the functional."}, "notes": ["A carrier's mass is the harmonic mean over directions.", "The distance to the next band is the least at one k-point, among the states within 0.1 eV of the edge.", "The masses are averaged over magnetic domains.", "The moments are held in their order, which a real crystal may have lost at 300 K. Another order, even of nearly the same energy, can halve or double a heavy mass.", "The magnetic cell is 4 times as large as the crystal's primitive cell. That folds the bands, so the next band can be the same one, brought from another wavevector.", "The remaining notes are on the crystal's structure and ground state.", "A non-collinear magnetic order, of which none was calculated, may be lower.", "r²SCAN can choose the wrong magnetic order, or give one to a crystal that really has none."], "caution": "Some of these results are doubtful; see the notes after them.", "structure": {"cell": {"a": 3.114, "c": 10.699}, "sites": [["Y", "2a", 0, 0, 0], ["V", "2c", "1/3", "2/3", 0.25], ["N", "4f", "1/3", "2/3", 0.6378]], "relaxed_in": "r²SCAN", "starting_structure": "a guess, made by putting other elements into a structure that a learned potential had relaxed, and scaling its cell"}, "values": {"electron_mass_mₑ": 1.8, "electron_masses_by_direction_mₑ": {"in the ab plane": 1.4, "along c": 5.0}, "electron_density_of_states_mass_mₑ": 3.0, "effective_density_of_conduction_states_at_300_K_per_cm3": 1.3e+20, "distance_to_the_next_conduction_band_of_its_spin_eV": 0.0, "hole_mass_mₑ": 0.65, "hole_masses_by_direction_mₑ": {"in the ab plane": 0.46, "along c": 4.1}, "hole_density_of_states_mass_mₑ": 0.88, "effective_density_of_valence_states_at_300_K_per_cm3": 2.1e+19, "distance_to_the_next_valence_band_of_its_spin_eV": 0.0}, "ground_state": {"method": "r²SCAN", "program": "dft", "energy_above_hull_meV_per_atom": 282, "magnetic_order": "antiferromagnetic"}, "notes_on_the_results": {"notes": ["HSE06 puts a band edge in another valley, so the masses may differ from these.", "The gap of these bands, 0.25 eV, is well under HSE06's, 0.87, but HSE06 can overstate the gaps of such compounds, so either may be the nearer.", "The real crystal may be a metal, without these band edges.", "The remaining notes are on the crystal's structure and ground state.", "Calculated moments can open a gap as narrow as this crystal's in one that is really a metal, as r²SCAN's do in TaSe₂, though a real gap may also be wider."]}, "run_times": {"this_property": ["r²SCAN single point with band energies, 7 runs (32 atoms, 320 k-points, spin-polarised): from 36 s (bands at 1 k-point) to 1.9 min (bands at 320 k-points) on 16 vCPUs (AMD EPYC), summing to 9.2 min.", "BoltzTraP2, band interpolation and Boltzmann transport (32 atoms, 12 bands, 523 irreducible k-points): 16 s on 4 vCPUs (AMD EPYC).", "Together these used 2.5 vCPU-hours."]}}